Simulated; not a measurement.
{"material": "amorphous Si₆₅Al₂₉Ta₆ oxide", "family": "silicate, aluminate and oxynitride glasses", "design": {"Al": 29, "Mg": 0, "Sr": 0, "La": 0, "Y": 0, "Sc": 0, "Ta": 6, "Ti": 0, "nitrogen": 0}, "nominal_atomic_percent": {"Si": 22.53, "Al": 10.05, "Ta": 2.08, "O": 65.34}, "method": "One small cell of this glass, which a learned potential quenched from the melt. r²SCAN in the DFT code relaxed the atoms without spin, in a cell whose volume the potential had set, and HSE06 was run on the result. A gap lies between a cell's highest filled and lowest empty levels at Γ, so tail and defect states count. The formation energy is from the elements' crystals and O₂ and N₂ molecules, with no correction. The quench is many orders of magnitude faster than any real melt's, and the glass has no hydrogen or pores, so a deposited film may be denser or lighter. This composition may crystallise or unmix when it is really melted.", "check_against_measurements": "None of these values has been checked against measurements.", "atoms_in_the_cell": {"Al": 9, "O": 54, "Si": 19, "Ta": 1}, "shows_crystalline_order": false, "formation_energy_ev_per_atom": -2.92, "r2scan_gap_ev": 4.195, "hse06_gap_ev": 5.39, "relaxation": {"converged": true, "steps": 7, "energy_change_ev": -0.123, "largest_force_left_ev_per_angstrom": 0.041}, "structure_from_the_learned_potential": {"cubic_cell_side_angstrom": 10.65, "positions_angstrom": {"Al": [[8.663, 5.253, 6.173], [9.898, 8.195, 2.909], [9.418, 1.602, 5.313], [4.025, 0.862, 6.045], [1.801, 2.78, 1.968], [2.982, 5.596, 0.51], [6.361, 5.412, 4.634], [10.25, 9.088, 6.1], [5.395, 9.468, 3.654]], "O": [[2.861, 8.393, 9.149], [9.045, 8.578, 4.478], [0.806, 4.677, 8.881], [7.542, 4.027, 10.569], [7.546, 6.575, 5.493], [7.37, 2.903, 7.976], [0.383, 7.317, 9.064], [3.865, 4.827, 7.095], [9.387, 2.678, 3.97], [5.045, 7.951, 2.943], [4.282, 10.155, 7.182], [6.374, 7.228, 0.794], [5.289, 0.099, 2.406], [7.236, 9.763, 0.544], [4.063, 0.001, 4.442], [9.794, 3.002, 0.638], [10.001, 5.103, 4.873], [9.313, 5.656, 7.705], [2.055, 3.84, 0.484], [0.715, 2.073, 9.515], [3.571, 5.568, 9.529], [9.251, 0.585, 10.389], [6.546, 5.724, 2.969], [1.866, 6.907, 0.528], [2.698, 10.221, 2.134], [4.695, 5.57, 4.885], [9.587, 5.55, 10.41], [3.587, 7.375, 6.469], [6.458, 9.057, 4.983], [2.318, 1.114, 6.209], [0.536, 9.98, 7.34], [0.37, 6.933, 3.39], [0.849, 1.189, 1.249], [6.045, 8.084, 8.012], [2.014, 5.659, 5.25], [7.774, 1.49, 5.794], [9.075, 4.723, 2.275], [0.873, 3.807, 2.984], [10.505, 2.035, 6.648], [3.209, 2.038, 2.642], [8.4, 8.632, 6.87], [8.136, 7.927, 9.594], [1.118, 9.419, 0.096], [10.432, 0.069, 5.178], [0.236, 7.465, 5.974], [7.209, 4.144, 5.732], [2.929, 3.102, 8.758], [6.763, 1.608, 10.198], [4.269, 5.765, 1.606], [0.127, 9.633, 2.553], [7.459, 10.285, 8.651], [5.361, 3.744, 9.176], [5.274, 2.107, 6.292], [8.798, 7.888, 1.618]], "Si": [[0.606, 6.381, 4.862], [7.666, 8.162, 0.537], [0.799, 0.717, 6.498], [1.515, 7.981, 10.048], [10.306, 5.846, 8.976], [6.777, 3.081, 9.487], [7.658, 0.266, 10.144], [8.942, 4.395, 0.672], [10.388, 1.648, 0.057], [3.802, 0.557, 2.849], [6.816, 2.584, 6.444], [7.53, 8.713, 8.317], [7.748, 8.22, 5.351], [3.988, 4.335, 8.611], [10.011, 4.039, 3.446], [3.501, 5.825, 5.887], [1.582, 3.444, 9.539], [5.522, 6.654, 2.098], [1.212, 10.157, 1.545]], "Ta": [[4.183, 8.483, 7.827]]}}, "structure_relaxed_by_dft": {"cubic_cell_side_angstrom": 10.65, "positions_angstrom": {"Al": [[8.659, 5.253, 6.179], [9.916, 8.169, 2.889], [9.384, 1.587, 5.336], [3.969, 0.894, 6.025], [1.823, 2.797, 1.958], [3.013, 5.623, 0.51], [6.349, 5.394, 4.624], [10.274, 9.094, 6.081], [5.378, 9.47, 3.641]], "O": [[2.866, 8.38, 9.132], [9.067, 8.537, 4.485], [0.793, 4.685, 8.899], [7.557, 4.031, 10.568], [7.535, 6.559, 5.5], [7.346, 2.901, 7.984], [0.375, 7.315, 9.079], [3.944, 4.823, 7.09], [9.346, 2.699, 4.015], [5.032, 7.949, 2.944], [4.204, 10.169, 7.155], [6.366, 7.233, 0.794], [5.273, 0.08, 2.381], [7.284, 9.752, 0.545], [4.061, 0.031, 4.428], [9.832, 3.027, 0.617], [10.008, 5.109, 4.876], [9.301, 5.638, 7.724], [2.08, 3.848, 0.474], [0.746, 2.062, 9.504], [3.569, 5.583, 9.517], [9.272, 0.602, 10.383], [6.576, 5.763, 2.978], [1.89, 6.932, 0.533], [2.691, 10.219, 2.143], [4.672, 5.546, 4.822], [9.588, 5.569, 10.439], [3.624, 7.355, 6.434], [6.467, 9.045, 4.958], [2.269, 1.171, 6.184], [0.568, 9.978, 7.325], [0.411, 6.931, 3.396], [0.848, 1.196, 1.258], [6.0, 8.165, 8.078], [2.018, 5.637, 5.264], [7.732, 1.459, 5.807], [9.072, 4.708, 2.279], [0.86, 3.781, 2.986], [10.454, 2.024, 6.679], [3.228, 2.05, 2.63], [8.37, 8.622, 6.872], [8.128, 7.922, 9.583], [1.127, 9.425, 0.083], [10.401, 0.078, 5.203], [0.271, 7.464, 5.993], [7.211, 4.129, 5.728], [2.92, 3.123, 8.715], [6.785, 1.603, 10.218], [4.291, 5.738, 1.622], [0.118, 9.622, 2.522], [7.515, 10.307, 8.652], [5.339, 3.717, 9.243], [5.242, 2.124, 6.303], [8.809, 7.852, 1.606]], "Si": [[0.618, 6.377, 4.873], [7.672, 8.143, 0.535], [0.767, 0.731, 6.508], [1.524, 7.987, 10.045], [10.297, 5.847, 8.997], [6.775, 3.074, 9.506], [7.683, 0.267, 10.158], [8.949, 4.392, 0.68], [10.408, 1.658, 0.053], [3.804, 0.562, 2.824], [6.793, 2.564, 6.457], [7.521, 8.73, 8.324], [7.744, 8.204, 5.345], [3.996, 4.339, 8.621], [9.998, 4.025, 3.455], [3.52, 5.789, 5.87], [1.589, 3.449, 9.534], [5.524, 6.655, 2.108], [1.212, 10.158, 1.534]], "Ta": [[4.146, 8.493, 7.789]]}}, "run_times": ["a learned potential's quench at 7 K/ps in LAMMPS, 4 melts to a run, 4 runs (398 to 404 atoms): 4,171 to 4,236 s each on 4 vCPUs (AMD EPYC).", "a learned potential's quench of 6 small cells in LAMMPS (81 atoms): 181 s on 4 vCPUs (AMD EPYC).", "r²SCAN relaxation, 6 runs (81 to 83 atoms): 27 to 106 s each on 16 vCPUs (AMD EPYC, Intel Xeon).", "r²SCAN single point, 6 runs (81 to 83 atoms): 7 to 22 s each on 16 vCPUs (AMD EPYC).", "HSE06 single point, 6 runs (81 to 83 atoms): 15 to 29 s each on 16 vCPUs (AMD EPYC)."]}